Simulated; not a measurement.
{"formula": "ScRuIn3", "space_group": "Pm-3m", "property": "plasma frequency and Fermi velocity", "method": {"name": "r²SCAN", "program": "The DFT code and BoltzTraP2 26.3.1", "known_error": "In our tests on 28 metals, its plasma frequencies missed the measured ones by 13% in the median and were mostly too high, most of all in the magnets Fe and FeSn, at 1.7 and 2.6 times the measured."}, "notes": ["BoltzTraP2 interpolated the bands from 85 irreducible k-points. The sums over the Fermi surface are at 300 K, without spin–orbit coupling. The plasma frequency is Drude's, unscreened. All electrons are taken to have one mean free path λ, which isn't calculated. Correlations that make electrons heavier are left out."], "values": {"plasma_frequency_eV": 2.96, "rms_fermi_velocity_1e5_m_per_s": 5.01, "resistivity_times_mean_free_path_1e-16_ohm_m2": 30.3}, "structure": {"cell": {"a": 6.682}, "sites": [["Sc", "3c", 0, 0.5, 0.5], ["Ru", "3d", 0.5, 0, 0], ["In", "1b", 0.5, 0.5, 0.5], ["In", "8g", 0.225, 0.225, 0.225]], "relaxed_in": "r²SCAN", "starting_structure": "a guess, made by putting other elements into a structure that a learned potential had relaxed, and scaling its cell"}, "ground_state": {"method": "r²SCAN", "program": "dft", "energy_above_hull_meV_per_atom": 30, "magnetic_order": "none"}, "notes_on_the_results": {"notes": ["On their own k-mesh, these sums have 0.27 states per eV and atom at the Fermi level."]}, "run_times": {"this_property": ["r²SCAN single point with band energies (15 atoms, 256 k-points, bands at 19 k-points): 30 s on 4 vCPUs (Intel Xeon).", "r²SCAN single point with band energies, 4 runs (15 atoms, 256 k-points): from 15 s (bands at 40 k-points) to 80 s (bands at 320 k-points) on 16 vCPUs, summing to 2.6 min.", "BoltzTraP2, band interpolation and Boltzmann transport, 3 runs (15 atoms, 5 bands): from 2 s (19 irreducible k-points) to 3 s (85 irreducible k-points) on 4 vCPUs (AMD EPYC), summing to 8 s.", "Together these used 45 vCPU-minutes."]}}